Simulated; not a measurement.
{"reaction": "Mo((CH3)3CN)2(N(CH3)2)2 + AlH3 → MoH((CH3)3CN)2(N(CH3)2) + AlH2(N(CH3)2)", "what": "Exchange of ligands in the gas: N(CH3)2 on Mo changes places with H on the Al of AlH3.", "abbreviations": {"(CH3)3CN": "tert-butylimido, bound by N"}, "about": "One reaction of two uncharged molecules in the gas. The first is a precursor for atomic layer or chemical vapour deposition, a fragment of one or the product of its earlier exchanges, and the other a co-reactant, etchant, by-product or radical that it may meet. Such reactions run where doses overlap, and are only analogues of those on a surface. The reaction was listed by rule, so the same pair may react faster in another way, and its molecules may never have been made. Each is taken as a monomer, though some, such as BH3 and many of Al's, dimerise. Formulas show which atoms are joined, and no multiple bonds.", "method": {"program": "PySCF 2.15.1, in Gaussian basis sets with density fitting. Elements beyond Kr have scalar-relativistic core potentials, and lighter ones no relativity.", "search": "The learned potential OrbMol-v2 searched each molecule's shapes, conformers and spins. It sought the path from random guesses with the bonds half made, and by drawing the free molecules together, and followed each saddle down on both sides. Isomers of one complex are taken to interconvert freely.", "structures": "The lowest few forms of each molecule and the lowest path's saddles were relaxed in ωB97X-D3(BJ), in def2-TZVP with def2-SVP on C and H. So were that path's intermediates, and the reactants' complex and the deepest one where the potential binds them by over 34 kJ/mol, in one whole spin. That functional also gave the harmonic vibrations (by finite differences), the dipoles, the Mayer bond orders and the Hirshfeld charges, whose free atoms are spherical, spin-restricted Hartree–Fock ones. A structure that is marked as repeated is ωB97X-V's instead, as are its vibrations.", "energies": "Single points on those structures in def2-TZVPD, with no counterpoise correction. ωB97M-V is the main method, and each molecule has the spin that is lowest in it. Open shells are unrestricted, and so is a singlet saddle, pair's complex or molecule with a partly filled d shell, where ωB97X-D3(BJ) finds that lower. Those states were tested for stability only in that functional, from which the others start. The d⁰ molecules of Cr, Ru and Os were tested too, unless a doubt says otherwise, but are taken as open shells only where all four functionals prefer that by 8 kJ/mol or more, since exact exchange favours it. Other singlet molecules are restricted and untested. r²SCAN has no exact exchange, and usually puts barriers too low. Spin–orbit coupling is left out, but for the levels of free O, OH and halogen atoms, which are from separate first-order PBE0 runs in our DFT code.", "thermal_terms": "Ideal gases at 1 bar, of rigid rotors with unscaled harmonic vibrations, each in one conformer. The entropy of modes under about 100 cm⁻¹ is damped by Grimme's formula. All the methods share these terms.", "rates": "Transition-state theory from the free reactants over each saddle, with Eckart's tunnelling. That is in series with their meeting, as hard spheres 5 Å across, and with the products' parting, by detailed balance with such a meeting (or for a single product, with its falling apart at kT/h). They're forward rates, in the limit of high pressure, with any complex in a steady state. An error of 10 kJ/mol changes one eightfold at 300 °C. The shared entropies' error can be tenfold too, and isn't in the spread."}, "known_errors": ["Against measurements on small molecules, ωB97M-V missed three of our five marks. Its reaction enthalpies are off by 7 kJ/mol on average (8%) in 27 cases with no transition metal, which passed, and by 20 (24%) in 14 with one, which missed. Its 16 rates of abstraction are off threefold on average, which passed. Its 12 other rates are off twentyfold, and their changes between like cases by 106%, which missed. The worst are its only two of transition metals: Ti(NMe2)4 with NH3 is ten million times too slow, for no known reason, and Fe(CO)4 with H2, which changes spin, 20,000 times too fast. Its 20 activation energies are off by 7 kJ/mol (42%), which missed. In that order CCSD(T), which lacks that Ti case, is off by 6%, 16%, elevenfold, eightfold and 21%. Four more cases have no calculated rate. Nearly all the rates are of silanes and germanes, and none is of Mo, W, Ru, Rh or Ir, nor of an exchange between centres, a silylation, an addition to an oxo or a transfer of O.", "In 47 random cases with a rate, most of them small, a separate search from other random starts gave one over ten times higher in 1 (2%), by 300,000 times, and over ten times lower in 2.", "DFT refines only the potential's lowest saddle for a stage, unless that fails. "], "molecules": {"Mo((CH3)3CN)2(N(CH3)2)2": {"spin": "singlet", "reacting_bonds": ["Mo–N 1.96 Å, order 0.81"], "charges_e": ["Mo +0.76"], "dipole_D": 0.44, "symmetry_number": 2}, "AlH3": {"spin": "singlet", "reacting_bonds": ["Al–H 1.59 Å, order 0.95"], "charges_e": ["Al +0.49"], "dipole_D": 0.0, "symmetry_number": 6}, "MoH((CH3)3CN)2(N(CH3)2)": {"spin": "singlet", "reacting_bonds": ["Mo–H 1.72 Å, order 0.90"], "charges_e": ["Mo +0.65"], "dipole_D": 2.24, "symmetry_number": 1}, "AlH2(N(CH3)2)": {"spin": "singlet", "reacting_bonds": ["Al–N 1.77 Å, order 1.20"], "charges_e": ["Al +0.49"], "dipole_D": 1.06, "symmetry_number": 2}}, "reaction_enthalpy_at_298_K_kJ_mol": {"ωB97M-V": -50.3, "PW6B95-D3(BJ)": -43.4, "PBE0-D3(BJ)": -39.6, "r²SCAN-D4": -40.8, "range": "10.7 kJ/mol, 25% of their mean size", "signs": "agree"}, "of_which_zero_point_kJ_mol": 9.2, "reaction_entropy_at_298_K_J_mol_K": 13.7, "ωB97M-V_reaction_free_energy_at_1_bar_kJ_mol": {"100 °C": -56.3, "200 °C": -59.1, "300 °C": -62.0, "400 °C": -65.1}, "paths": [{"whole_spin": "singlet", "tries": 124, "path": "The lowest found. A lower one may exist.", "stages": [{"no_barrier": "On the potential the free reactants can fall together into an intermediate with both the old and the new bonds with no barrier. ωB97X-D3(BJ) single points at 23 places on that approach, from +7 to -175 kJ/mol over those molecules in their lowest spins, show none over 4 kJ/mol, though one between two of them wouldn't show, and that functional and basis tend to bind more than ωB97M-V does."}, {"repeated": "So it was repeated in ωB97X-V, which gave any structure and vibrations here. ", "saddle_between": "an intermediate with both the old and the new bonds and the products' complex, by descents on the potential, whose saddle is like this one", "imaginary_mode_cm-1": "228i", "enthalpy_over_the_free_reactants_at_298_K_kJ_mol": {"ωB97M-V": -116.0, "PW6B95-D3(BJ)": -119.1, "PBE0-D3(BJ)": -115.6, "r²SCAN-D4": -113.6, "range": "5.5 kJ/mol, 5% of their mean size", "signs": "agree"}, "of_which_zero_point_kJ_mol": 12.3, "entropy_at_298_K_J_mol_K": -202.7, "parting": ["Mo–N 2.33 Å, order 0.39", "Al–H 2.08 Å, order 0.21"], "forming": ["Mo–H 1.75 Å, order 0.73", "Al–N 1.88 Å, order 0.75"], "other_bonds_between_the_two": ["Mo–Al 2.81 Å, order 0.26", "N–Al 2.56 Å, order 0.20"], "charge_on_the_first_reactants_atoms_e": 0.1, "structure_Å": "Mo 0.00 0.00 0.00; C 2.94 -0.95 -2.18; H 2.21 -0.35 -2.75; H 2.66 -2.02 -2.27; H 3.93 -0.83 -2.63; C 2.96 -0.52 -0.70; C 3.91 -1.41 0.11; H 4.94 -1.34 -0.28; H 3.92 -1.10 1.17; H 3.59 -2.47 0.06; C 3.38 0.95 -0.59; H 2.69 1.60 -1.16; H 3.36 1.27 0.47; H 4.40 1.09 -0.97; N 1.62 -0.66 -0.14; C 0.11 3.75 -1.51; H -0.41 4.03 -0.58; H -0.07 4.53 -2.26; H 1.19 3.70 -1.30; C -0.40 2.39 -2.02; C -1.92 2.44 -2.27; H -2.45 2.72 -1.35; H -2.28 1.46 -2.60; H -2.15 3.19 -3.05; C 0.34 1.98 -3.30; H 1.43 1.96 -3.14; H 0.01 0.98 -3.63; H 0.12 2.70 -4.11; N -0.14 1.41 -0.99; C -2.25 -2.12 0.63; H -2.59 -1.85 -0.38; H -2.64 -3.13 0.87; H -2.69 -1.41 1.35; N -0.78 -2.08 0.70; C -0.32 -2.51 2.02; H -0.74 -1.86 2.81; H -0.63 -3.55 2.24; H 0.78 -2.46 2.07; C 0.34 0.65 2.96; H 1.10 -0.14 2.87; H -0.21 0.48 3.90; H 0.88 1.62 3.06; N -0.55 0.64 1.81; C -1.54 1.71 1.90; H -1.07 2.72 1.88; H -2.25 1.66 1.06; H -2.12 1.62 2.84; Al 0.19 -2.68 -0.80; H -0.69 -0.88 -1.35; H 1.50 -3.52 -0.44; H -0.62 -3.19 -2.08"}], "lowest_complexes_found": [{"what": "the products' complex", "enthalpy_over_the_free_reactants_at_298_K_kJ_mol": {"ωB97M-V": -221.5, "PW6B95-D3(BJ)": -208.9, "PBE0-D3(BJ)": -208.3, "r²SCAN-D4": -202.3, "range": "19.2 kJ/mol, 9% of their mean size", "signs": "agree"}, "entropy_at_298_K_J_mol_K": -201.8, "parting": ["Mo–N 2.24 Å, order 0.50", "Al–H 4.05 Å, order 0.00"], "forming": ["Mo–H 1.71 Å, order 0.84", "Al–N 1.92 Å, order 0.67"], "other_bonds_between_the_two": ["N–Al 1.93 Å, order 0.64"], "charge_on_the_first_reactants_atoms_e": 0.16}, {"what": "an intermediate with both the old and the new bonds", "enthalpy_over_the_free_reactants_at_298_K_kJ_mol": {"ωB97M-V": -142.6, "PW6B95-D3(BJ)": -148.0, "PBE0-D3(BJ)": -148.6, "r²SCAN-D4": -148.3, "range": "6.0 kJ/mol, 4% of their mean size", "signs": "agree"}, "entropy_at_298_K_J_mol_K": -175.4, "parting": ["Mo–N 2.21 Å, order 0.46", "Al–H 1.67 Å, order 0.56"], "forming": ["Mo–H 1.94 Å, order 0.32", "Al–N 1.91 Å, order 0.66"], "other_bonds_between_the_two": ["Mo–Al 2.89 Å, order 0.22"], "charge_on_the_first_reactants_atoms_e": 0.17}]}], "rates": {"°C": [100, 200, 300, 400], "log10_rate_constant_cm3_per_molecule_and_s": {"ωB97M-V": [-9.4, -9.3, -9.3, -9.3], "PW6B95-D3(BJ)": [-9.4, -9.3, -9.3, -9.2], "PBE0-D3(BJ)": [-9.4, -9.3, -9.3, -9.3], "r²SCAN-D4": [-9.4, -9.3, -9.3, -9.3], "range": [0.0, 0.0, 0.0, 0.1]}, "ωB97M-V_log10_chance_per_collision": [0.0, 0.0, 0.0, 0.0], "ωB97M-V_limited_at_300_°C_by": "the reactants' meeting, so this is only a ceiling, and the need to line up can make the real rate far lower", "ωB97M-V_tunnelling_factor_at_the_highest_saddle": [1.0, 1.0, 1.0, 1.0]}, "doubts": ["Some of these results are doubtful; see the notes after them."], "notes_on_the_results": {"doubts": ["Its highest saddle lies below the free reactants in electronic energy, where transition-state theory overstates the rate.", "At 100 °C and 1 bar a complex's free energy in ωB97M-V is 91 kJ/mol under both the free reactants' and the products'. So once collisions have cooled it the pair can be held there, and the products may come far more slowly than this rate, which counts only free reactants."]}, "run_times": ["search over shapes, conformers and spins, with the learned potential OrbMol-v2, 2 runs (39 to 47 atoms): 222 to 395 s each on 16 vCPUs (AMD EPYC).", "ωB97X-D3(BJ) relaxations and vibrations, and single points in four functionals, in PySCF (47 atoms): 9,578 s on 32 vCPUs (Intel Xeon).", "search over shapes, conformers and spins, with the learned potential OrbMol-v2, 2 runs (4 to 12 atoms): 13 to 33 s each on 4 vCPUs (AMD EPYC, Intel Xeon).", "ωB97X-D3(BJ) relaxations and vibrations, and single points in four functionals, in PySCF, 2 runs (4 to 12 atoms): 15 to 282 s each on 4 vCPUs (AMD EPYC).", "ωB97X-D3(BJ) relaxations and vibrations, and single points in four functionals, in PySCF (39 atoms): 6,853 s on 16 vCPUs (Intel Xeon).", "search for a reaction's path, with the learned potential OrbMol-v2 (51 atoms): 4,303 s on 16 vCPUs (AMD EPYC).", "ωB97X-D3(BJ) single points along a path, in PySCF (51 atoms): 2,103 s on 32 vCPUs (AMD EPYC).", "ωB97X-D3(BJ) saddle search and vibrations, and single points in four functionals, in PySCF (51 atoms): 21,501 s on 32 vCPUs (AMD EPYC).", "ωB97X-V saddle search and vibrations, and single points in four functionals, in PySCF (51 atoms): 34,459 s on 32 vCPUs (AMD EPYC).", "ωB97X-D3(BJ) relaxation of a complex, its vibrations, and single points in four functionals, in PySCF, 3 runs (51 atoms): 13,611 to 17,253 s each on 32 vCPUs (AMD EPYC)."]}